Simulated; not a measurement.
{"reaction": "MoOF4 + B(OH)(OSiH3)2 → Mo(OB(OSiH3)2)(OH)F4", "site": "B(OH)(OSiH3)2 stands for boron's hydroxyl. The surface is silica.", "what": "Addition across Mo=O. It breaks H–O, and makes Mo–O and H–O.", "about": "In area-selective deposition, unwanted growth often starts at a few sites or flaws of the surface that should stay bare. This is one first reaction at such a site, of a precursor, a fragment of one, an inhibitor, a co-reactant or a by-product. The second reactant is a small molecule that stands for one site of a surface, and its other groups only cap the bonds that would go on into the solid. It's free in the gas, so it lacks the solid's stiffness, crowding and neighbouring sites, and a cap that bends round and binds can set a value or a trend. Each molecule is taken as a monomer, though some dimerise, as many of Al's do. The entropies and rates are those of two free molecules, so they don't give a chance of sticking to a surface. The reaction was listed by rule, so the same pair may react faster in another way, and its molecules may never have been made. A complex may be held by a cap, and needn't be the lowest. Formulas show which atoms were joined at the start, and no multiple bonds.", "method": {"program": "PySCF 2.15.1, in Gaussian basis sets with density fitting. Elements beyond Kr have scalar-relativistic core potentials, and lighter ones no relativity.", "search": "The learned potential OrbMol-v2 searched each molecule's shapes, conformers and spins. It sought the path from random guesses with the bonds half made, and by drawing the free molecules together, and followed each saddle down on both sides. Isomers of one complex are taken to interconvert freely.", "structures": "The lowest few forms of each molecule and the lowest path's saddles were relaxed in ωB97X-D3(BJ), in def2-TZVP with def2-SVP on C and H. So were that path's intermediates, and the reactants' complex and the deepest one where the potential binds them by over 34 kJ/mol, in one whole spin. That functional also gave the harmonic vibrations (by finite differences), the dipoles, the Mayer bond orders and the Hirshfeld charges, whose free atoms are spherical, spin-restricted Hartree–Fock ones. A structure that is marked as repeated is ωB97X-V's instead, as are its vibrations.", "energies": "Single points on those structures in def2-TZVPD, with no counterpoise correction. ωB97M-V is the main method, and each molecule has the spin that is lowest in it. Open shells are unrestricted, and so is a singlet saddle, pair's complex or molecule with a partly filled d shell, where ωB97X-D3(BJ) finds that lower. Those states were tested for stability only in that functional, from which the others start. The d⁰ molecules of Cr, Ru and Os were tested too, unless a doubt says otherwise, but are taken as open shells only where all four functionals prefer that by 8 kJ/mol or more, since exact exchange favours it. Other singlet molecules are restricted and untested. r²SCAN has no exact exchange, and usually puts barriers too low. Spin–orbit coupling is left out, but for the levels of free O, OH and halogen atoms, which are from separate first-order PBE0 runs in our DFT code.", "thermal_terms": "Ideal gases at 1 bar, of rigid rotors with unscaled harmonic vibrations, each in one conformer. The entropy of modes under about 100 cm⁻¹ is damped by Grimme's formula. All the methods share these terms.", "rates": "Transition-state theory from the free reactants over each saddle, with Eckart's tunnelling. That is in series with their meeting, as hard spheres 5 Å across, and with the products' parting, by detailed balance with such a meeting (or for a single product, with its falling apart at kT/h). They're forward rates, in the limit of high pressure, with any complex in a steady state. An error of 10 kJ/mol changes one eightfold at 300 °C. The shared entropies' error can be tenfold too, and isn't in the spread."}, "known_errors": ["Against measurements on small molecules, ωB97M-V missed three of our five marks. Its reaction enthalpies are off by 7 kJ/mol on average (8%) in 27 cases with no transition metal, which passed, and by 20 (24%) in 14 with one, which missed. Its 16 rates of abstraction are off threefold on average, which passed. Its 12 other rates are off twentyfold, and their changes between like cases by 106%, which missed. The worst are its only two of transition metals: Ti(NMe2)4 with NH3 is ten million times too slow, for no known reason, and Fe(CO)4 with H2, which changes spin, 20,000 times too fast. Its 20 activation energies are off by 7 kJ/mol (42%), which missed. In that order CCSD(T), which lacks that Ti case, is off by 6%, 16%, elevenfold, eightfold and 21%. Four more cases have no calculated rate. Nearly all the rates are of silanes and germanes, and none is of Mo, W, Ru, Rh or Ir, nor of an exchange between centres, a silylation, an addition to an oxo or a transfer of O.", "In 47 random cases with a rate, most of them small, a separate search from other random starts gave one over ten times higher in 1 (2%), by 300,000 times, and over ten times lower in 2.", "DFT refines only the potential's lowest saddle for a stage, unless that fails. ", "No site's model was checked against a measurement on a surface. So a small difference between two sites may be chance."], "molecules": {"MoOF4": {"spin": "singlet", "charges_e": ["Mo +1.13"], "dipole_D": 0.24, "symmetry_number": 4}, "B(OH)(OSiH3)2": {"spin": "singlet", "reacting_bonds": ["H–O 0.96 Å, order 0.91"], "dipole_D": 0.68, "symmetry_number": 1}, "Mo(OB(OSiH3)2)(OH)F4": {"spin": "singlet", "reacting_bonds": ["Mo–O 1.87 Å, order 0.88", "H–O 0.98 Å, order 0.91"], "charges_e": ["Mo +1.11"], "dipole_D": 5.52, "symmetry_number": 1}}, "the_parted_bond_in_the_product": "H–O 2.47 Å, order 0.00", "reaction_enthalpy_at_298_K_kJ_mol": {"ωB97M-V": 39.1, "PW6B95-D3(BJ)": 31.6, "PBE0-D3(BJ)": 28.2, "r²SCAN-D4": 10.6, "range": "28.5 kJ/mol, 104% of their mean size", "signs": "agree"}, "of_which_zero_point_kJ_mol": 1.8, "reaction_entropy_at_298_K_J_mol_K": -177.6, "ωB97M-V_reaction_free_energy_at_1_bar_kJ_mol": {"100 °C": 106.2, "200 °C": 125.0, "300 °C": 143.7, "400 °C": 162.3}, "paths": [{"whole_spin": "singlet", "tries": 200, "path": "The lowest found. A lower one may exist.", "stages": [{"repeated": "So it was repeated in ωB97X-V, which gave any structure and vibrations here. ", "saddle_between": "the reactants' complex and the product, by descents on the potential, whose saddle is like this one", "imaginary_mode_cm-1": "1261i", "enthalpy_over_the_free_reactants_at_298_K_kJ_mol": {"ωB97M-V": 113.2, "PW6B95-D3(BJ)": 105.8, "PBE0-D3(BJ)": 102.7, "r²SCAN-D4": 84.7, "range": "28.5 kJ/mol, 28% of their mean size", "signs": "agree"}, "of_which_zero_point_kJ_mol": -7.2, "entropy_at_298_K_J_mol_K": -179.3, "parting": ["H–O 1.33 Å, order 0.29"], "forming": ["Mo–O 2.05 Å, order 0.63", "H–O 1.13 Å, order 0.59"], "charge_on_the_first_reactants_atoms_e": 0.04, "structure_Å": "Mo 0.00 0.00 0.00; F -1.20 1.36 0.14; F -0.17 -0.83 -1.64; F 1.06 1.21 -0.87; F -1.38 -1.09 0.51; O 0.80 0.07 1.56; O 1.45 -1.45 0.12; H 1.43 -0.84 1.30; B 1.86 -2.65 -0.45; O 2.04 -3.71 0.38; Si 2.55 -5.25 0.00; H 2.57 -6.00 1.28; H 1.61 -5.88 -0.95; H 3.91 -5.20 -0.58; O 2.12 -2.77 -1.78; Si 2.27 -1.82 -3.13; H 2.45 -0.40 -2.75; H 3.48 -2.30 -3.85; H 1.08 -2.00 -3.99"}], "lowest_complexes_found": [{"what": "the reactants' complex", "enthalpy_over_the_free_reactants_at_298_K_kJ_mol": {"ωB97M-V": -59.4, "PW6B95-D3(BJ)": -57.8, "PBE0-D3(BJ)": -53.0, "r²SCAN-D4": -56.5, "range": "6.4 kJ/mol, 11% of their mean size", "signs": "agree"}, "entropy_at_298_K_J_mol_K": -165.0, "parting": ["H–O 0.97 Å, order 0.87"], "forming": ["Mo–O 2.40 Å, order 0.20", "H–O 4.42 Å, order 0.00"], "charge_on_the_first_reactants_atoms_e": -0.1}]}], "rates": {"°C": [100, 200, 300, 400], "log10_rate_constant_cm3_per_molecule_and_s": {"ωB97M-V": [-31.2, -28.0, -25.8, -24.2], "PW6B95-D3(BJ)": [-30.2, -27.2, -25.1, -23.7], "PBE0-D3(BJ)": [-29.7, -26.8, -24.8, -23.4], "r²SCAN-D4": [-27.2, -24.8, -23.2, -22.0], "range": [4.0, 3.2, 2.6, 2.2]}, "ωB97M-V_log10_chance_per_collision": [-21.6, -18.4, -16.3, -14.8], "ωB97M-V_limited_at_300_°C_by": "a saddle", "ωB97M-V_tunnelling_factor_at_the_highest_saddle": [3.3, 2.0, 1.6, 1.4]}, "run_times": ["search over shapes, conformers and spins, with the learned potential OrbMol-v2, 3 runs (6 to 19 atoms): 22 to 94 s each on 4 vCPUs (AMD EPYC, Intel Xeon).", "ωB97X-D3(BJ) relaxations and vibrations, and single points in four functionals, in PySCF, 2 runs (6 to 13 atoms): 175 to 347 s each on 8 vCPUs (AMD EPYC).", "ωB97X-D3(BJ) relaxations and vibrations, and single points in four functionals, in PySCF (19 atoms): 2,492 s on 32 vCPUs (AMD EPYC).", "search for a reaction's path, with the learned potential OrbMol-v2, 2 runs (19 atoms): 465 to 694 s each on 16 vCPUs (AMD EPYC).", "ωB97X-D3(BJ) saddle search and vibrations, and single points in four functionals, in PySCF (19 atoms): 1,421 s on 32 vCPUs (AMD EPYC).", "ωB97X-V saddle search and vibrations, and single points in four functionals, in PySCF (19 atoms): 2,053 s on 32 vCPUs (AMD EPYC).", "ωB97X-D3(BJ) relaxation of a complex, its vibrations, and single points in four functionals, in PySCF (19 atoms): 1,943 s on 32 vCPUs (AMD EPYC)."]}